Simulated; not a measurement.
{"series": "Clusters of 6 atoms on graphene", "what_changes": "the metal", "about": "These values are gathered from the members' own records, and the series may have further members that aren't given here. A pair of members is compared in the methods that have both. The methods disagree on it if two put it in opposite orders, each by more than any stated margin, and it's otherwise too close to tell if one is within that margin. Signs are counted likewise. A percentage is null where the mean size is within the margin. Agreement between methods doesn't show that they're right.", "quantities": [{"quantity": "heaped less flat, for the whole cluster (positive if flat is lower), in eV", "methods_and_checks": ["Slab DFT in our DFT code, on the lowest flat and heaped clusters that a search with learned potentials and DFT found. Each semilocal method relaxed those, and any hybrid's or VASP's values are single points. A positive binding is a gain. One that breaks or much stretches a bond of the slab counts as reacted, and is used only where no other was found, or where most clusters react. A cluster is heaped if an atom sits on top of others, or stands over 1.2 Å above one and clearly further from the slab, so an upright one counts. Any other is called flat, and can be tilted, puckered or even three-dimensional. Either may be a saddle. This method missed our own marks against measurements. In r²SCAN+rVV10, dimers' binding on metals had a median error of 47% (0.09 eV; always guessing the measured median gives 34%), too strong in 6 of 14, with the right sign in 10 of 11 changes over 0.1 eV. Lone atoms' binding, nearly all on metals, had a median error of 26% (0.53 eV; always guessing the measured median gives 15%), too strong in 21 of 26, with the right sign in 48 of 62 changes over 0.1 eV. Whether the flat cluster of six is the lower gave the observed wetting in 50 of 59 pairs, and wrongly said 'wets' in 9 and 'does not wet' in 0, while guessing that metals alone are wetted gets 50. No nitride, silica or passivated face was among these. The search can miss a form's lowest cluster, and the slab, its mesh or a sheet's cell can be too small. A search of twice the effort from another seed, on 25 random pairs whose surface mostly stays intact, ended over 0.1 eV lower for 8 of 129 structures and as much higher for 1 (by at most 1.2 eV, or 11% of that one's binding against free atoms). It found 6 forms that the first hadn't, and missed 3. With a denser mesh (and a metal one layer thicker) or a wider sheet, the binding per atom of 12 clusters of four against free atoms moved by at most 0.09 eV (2%). Heaped less flat moved by at most 0.11 eV (10% of its mean size), but for one case whose new search missed the lowest heap, by 2.0 eV."], "members": [{"member": "Ag", "note": "Its own record lists doubts.", "r²SCAN+rVV10": 0.12, "PBEsol": 0.14, "rev-vdW-DF2": 0.2}, {"member": "Al", "note": "Its own record lists doubts.", "r²SCAN+rVV10": -0.79, "PBEsol": -0.87, "rev-vdW-DF2": -0.45}, {"member": "Au", "note": "Its own record lists doubts.", "r²SCAN+rVV10": 0.22, "PBEsol": -0.13, "rev-vdW-DF2": 0.21}, {"member": "Co", "r²SCAN+rVV10": -2.47, "PBEsol": -2.36, "rev-vdW-DF2": -2.43}, {"member": "Cu", "note": "Its flat form's atoms differ in height by 1.2 Å, so that form isn't a level layer.", "r²SCAN+rVV10": -0.19, "PBEsol": -0.33, "rev-vdW-DF2": -0.16}, {"member": "Fe", "r²SCAN+rVV10": -2.3, "PBEsol": -1.84, "rev-vdW-DF2": -2.08}, {"member": "In", "r²SCAN+rVV10": -0.29, "PBEsol": -0.39, "rev-vdW-DF2": -0.13}, {"member": "Ir", "note": "In PBEsol its lone adatom is another, from a wider search. Its own record lists doubts.", "r²SCAN+rVV10": -1.04, "PBEsol": -1.22, "rev-vdW-DF2": -0.82}, {"member": "Mg", "note": "Its own record lists doubts.", "r²SCAN+rVV10": -0.51, "PBEsol": -0.51, "rev-vdW-DF2": -0.18}, {"member": "Mn", "note": "Its own record lists doubts.", "r²SCAN+rVV10": -2.01}, {"member": "Mo", "note": "In PBEsol and rev-vdW-DF2 its lone adatom is another, from a wider search. Its own record lists doubts.", "r²SCAN+rVV10": -2.16, "PBEsol": -2.22, "rev-vdW-DF2": -2.11}, {"member": "Nb", "note": "Its own record lists doubts.", "r²SCAN+rVV10": -2.4, "PBEsol": -2.37, "rev-vdW-DF2": -2.33}, {"member": "Ni", "note": "Its own record lists doubts.", "r²SCAN+rVV10": -1.93, "PBEsol": -1.11, "rev-vdW-DF2": -1.35}, {"member": "Pd", "note": "Its own record lists doubts.", "r²SCAN+rVV10": -1.87, "PBEsol": -1.74, "rev-vdW-DF2": -1.82}, {"member": "Pt", "note": "Its flat form's atoms differ in height by 0.9 Å, so that form isn't a level layer. Its own record lists doubts.", "r²SCAN+rVV10": -1.54, "rev-vdW-DF2": -1.81}, {"member": "Re", "note": "In PBEsol its lone adatom is another, from a wider search.", "r²SCAN+rVV10": -3.97, "PBEsol": -3.92, "rev-vdW-DF2": -3.57}, {"member": "Rh", "r²SCAN+rVV10": -1.68, "PBEsol": -0.61, "rev-vdW-DF2": -0.9}, {"member": "Ru", "note": "Its own record lists doubts.", "r²SCAN+rVV10": -2.89, "PBEsol": -2.13, "rev-vdW-DF2": -2.17}, {"member": "Sb", "note": "Its flat form's atoms differ in height by 1.1 Å, so that form isn't a level layer.", "r²SCAN+rVV10": -1.95, "PBEsol": -1.98, "rev-vdW-DF2": -1.7}, {"member": "Sn", "note": "Its own record lists doubts.", "r²SCAN+rVV10": -1.37, "PBEsol": -1.61, "rev-vdW-DF2": -1.24}, {"member": "Ta", "note": "Its own record lists doubts.", "r²SCAN+rVV10": -3.07, "PBEsol": -2.91, "rev-vdW-DF2": -2.87}, {"member": "Ti", "note": "Its own record lists doubts.", "r²SCAN+rVV10": -0.93, "PBEsol": -0.95, "rev-vdW-DF2": -0.95}, {"member": "W", "note": "In PBEsol its lone adatom is another, from a wider search.", "r²SCAN+rVV10": -3.81, "PBEsol": -3.52, "rev-vdW-DF2": -3.51}, {"member": "Zn", "note": "Its own record lists doubts.", "r²SCAN+rVV10": -0.22, "PBEsol": -0.34, "rev-vdW-DF2": -0.17}], "agreement": {"margin": 0.05, "all methods": {"on_each_member's_sign": {"agree": 22, "disagree": 1}, "on_each_pair's_order": {"agree": 226, "disagree": 18, "too_close_to_tell": 9}}, "rev-vdW-DF2 against r²SCAN+rVV10": {"on_each_member's_sign": {"agree": 23, "disagree": 0}, "on_each_pair's_order": {"agree": 233, "disagree": 9, "too_close_to_tell": 11}, "mean_difference": 0.204, "mean_absolute_difference_as_percent_of_the_mean_size": 14.1, "mean_absolute_difference_in_changes_between_members_as_percent_of_their_mean_size": 19.2}, "PBEsol against r²SCAN+rVV10": {"on_each_member's_sign": {"agree": 21, "disagree": 1}, "on_each_pair's_order": {"agree": 214, "disagree": 13, "too_close_to_tell": 4}, "mean_difference": 0.117, "mean_absolute_difference_as_percent_of_the_mean_size": 14.4, "mean_absolute_difference_in_changes_between_members_as_percent_of_their_mean_size": 26.3}}}, {"quantity": "binding per atom, against lone adatoms, in eV", "methods_and_checks": ["Slab DFT in our DFT code, on the lowest flat and heaped clusters that a search with learned potentials and DFT found. Each semilocal method relaxed those, and any hybrid's or VASP's values are single points. A positive binding is a gain. One that breaks or much stretches a bond of the slab counts as reacted, and is used only where no other was found, or where most clusters react. A cluster is heaped if an atom sits on top of others, or stands over 1.2 Å above one and clearly further from the slab, so an upright one counts. Any other is called flat, and can be tilted, puckered or even three-dimensional. Either may be a saddle. This method missed our own marks against measurements. In r²SCAN+rVV10, dimers' binding on metals had a median error of 47% (0.09 eV; always guessing the measured median gives 34%), too strong in 6 of 14, with the right sign in 10 of 11 changes over 0.1 eV. Lone atoms' binding, nearly all on metals, had a median error of 26% (0.53 eV; always guessing the measured median gives 15%), too strong in 21 of 26, with the right sign in 48 of 62 changes over 0.1 eV. Whether the flat cluster of six is the lower gave the observed wetting in 50 of 59 pairs, and wrongly said 'wets' in 9 and 'does not wet' in 0, while guessing that metals alone are wetted gets 50. No nitride, silica or passivated face was among these. The search can miss a form's lowest cluster, and the slab, its mesh or a sheet's cell can be too small. A search of twice the effort from another seed, on 25 random pairs whose surface mostly stays intact, ended over 0.1 eV lower for 8 of 129 structures and as much higher for 1 (by at most 1.2 eV, or 11% of that one's binding against free atoms). It found 6 forms that the first hadn't, and missed 3. With a denser mesh (and a metal one layer thicker) or a wider sheet, the binding per atom of 12 clusters of four against free atoms moved by at most 0.09 eV (2%). Heaped less flat moved by at most 0.11 eV (10% of its mean size), but for one case whose new search missed the lowest heap, by 2.0 eV."], "members": [{"member": "Ag", "note": "Its own record lists doubts.", "r²SCAN+rVV10": 1.48, "PBEsol": 1.59, "rev-vdW-DF2": 1.41}, {"member": "Al", "note": "Its own record lists doubts.", "r²SCAN+rVV10": 1.16, "PBEsol": 0.97, "rev-vdW-DF2": 0.88}, {"member": "Au", "note": "Its own record lists doubts.", "r²SCAN+rVV10": 1.85, "rev-vdW-DF2": 1.74}, {"member": "Bi", "note": "Its own record lists doubts.", "r²SCAN+rVV10": 1.87, "PBEsol": 2.35, "rev-vdW-DF2": 2.14}, {"member": "Co", "r²SCAN+rVV10": 1.8, "PBEsol": 1.71, "rev-vdW-DF2": 1.81}, {"member": "Cu", "note": "Its flat form's atoms differ in height by 1.2 Å, so that form isn't a level layer.", "r²SCAN+rVV10": 1.67, "PBEsol": 1.75, "rev-vdW-DF2": 1.62}, {"member": "Fe", "r²SCAN+rVV10": 1.96, "PBEsol": 1.83, "rev-vdW-DF2": 1.96}, {"member": "In", "r²SCAN+rVV10": 0.86, "PBEsol": 0.8, "rev-vdW-DF2": 0.72}, {"member": "Ir", "note": "In PBEsol its lone adatom is another, from a wider search. Its own record lists doubts.", "r²SCAN+rVV10": 3.07, "PBEsol": 3.2, "rev-vdW-DF2": 3.05}, {"member": "Mg", "note": "Its own record lists doubts.", "r²SCAN+rVV10": 0.49, "PBEsol": 0.52, "rev-vdW-DF2": 0.26}, {"member": "Mn", "note": "Its own record lists doubts.", "r²SCAN+rVV10": 1.24, "PBEsol": 1.77, "rev-vdW-DF2": 1.62}, {"member": "Mo", "note": "In PBEsol and rev-vdW-DF2 its lone adatom is another, from a wider search. Its own record lists doubts.", "r²SCAN+rVV10": 2.68, "PBEsol": 3.42, "rev-vdW-DF2": 3.45}, {"member": "Nb", "note": "Its own record lists doubts.", "r²SCAN+rVV10": 2.97, "PBEsol": 3.28}, {"member": "Ni", "note": "Its own record lists doubts.", "r²SCAN+rVV10": 1.52, "PBEsol": 1.19, "rev-vdW-DF2": 1.3}, {"member": "Pd", "note": "Its own record lists doubts.", "r²SCAN+rVV10": 1.05, "PBEsol": 1.07, "rev-vdW-DF2": 0.98}, {"member": "Pt", "note": "Its flat form's atoms differ in height by 0.9 Å, so that form isn't a level layer. Its own record lists doubts.", "r²SCAN+rVV10": 1.97, "PBEsol": 1.95, "rev-vdW-DF2": 1.83}, {"member": "Re", "note": "In PBEsol its lone adatom is another, from a wider search.", "r²SCAN+rVV10": 4.17, "PBEsol": 4.56, "rev-vdW-DF2": 4.54}, {"member": "Rh", "r²SCAN+rVV10": 1.86, "PBEsol": 1.68, "rev-vdW-DF2": 1.71}, {"member": "Ru", "note": "Its own record lists doubts.", "r²SCAN+rVV10": 2.23, "PBEsol": 2.3, "rev-vdW-DF2": 2.32}, {"member": "Sb", "note": "Its flat form's atoms differ in height by 1.1 Å, so that form isn't a level layer.", "r²SCAN+rVV10": 2.16, "PBEsol": 2.56, "rev-vdW-DF2": 2.31}, {"member": "Sn", "note": "Its own record lists doubts.", "r²SCAN+rVV10": 2.31, "PBEsol": 2.48, "rev-vdW-DF2": 2.26}, {"member": "Ta", "note": "Its own record lists doubts.", "r²SCAN+rVV10": 3.5}, {"member": "Ti", "note": "Its own record lists doubts.", "r²SCAN+rVV10": 1.51}, {"member": "W", "note": "In PBEsol its lone adatom is another, from a wider search.", "r²SCAN+rVV10": 4.1, "PBEsol": 4.62, "rev-vdW-DF2": 4.65}, {"member": "Zn", "note": "Its own record lists doubts.", "r²SCAN+rVV10": 0.34, "PBEsol": 0.37, "rev-vdW-DF2": 0.14}]}, {"quantity": "energy per atom over the bulk metal, in eV", "methods_and_checks": ["Slab DFT in our DFT code, on the lowest flat and heaped clusters that a search with learned potentials and DFT found. Each semilocal method relaxed those, and any hybrid's or VASP's values are single points. A positive binding is a gain. One that breaks or much stretches a bond of the slab counts as reacted, and is used only where no other was found, or where most clusters react. A cluster is heaped if an atom sits on top of others, or stands over 1.2 Å above one and clearly further from the slab, so an upright one counts. Any other is called flat, and can be tilted, puckered or even three-dimensional. Either may be a saddle. This method missed our own marks against measurements. In r²SCAN+rVV10, dimers' binding on metals had a median error of 47% (0.09 eV; always guessing the measured median gives 34%), too strong in 6 of 14, with the right sign in 10 of 11 changes over 0.1 eV. Lone atoms' binding, nearly all on metals, had a median error of 26% (0.53 eV; always guessing the measured median gives 15%), too strong in 21 of 26, with the right sign in 48 of 62 changes over 0.1 eV. Whether the flat cluster of six is the lower gave the observed wetting in 50 of 59 pairs, and wrongly said 'wets' in 9 and 'does not wet' in 0, while guessing that metals alone are wetted gets 50. No nitride, silica or passivated face was among these. The search can miss a form's lowest cluster, and the slab, its mesh or a sheet's cell can be too small. A search of twice the effort from another seed, on 25 random pairs whose surface mostly stays intact, ended over 0.1 eV lower for 8 of 129 structures and as much higher for 1 (by at most 1.2 eV, or 11% of that one's binding against free atoms). It found 6 forms that the first hadn't, and missed 3. With a denser mesh (and a metal one layer thicker) or a wider sheet, the binding per atom of 12 clusters of four against free atoms moved by at most 0.09 eV (2%). Heaped less flat moved by at most 0.11 eV (10% of its mean size), but for one case whose new search missed the lowest heap, by 2.0 eV."], "members": [{"member": "Ag", "note": "Its own record lists doubts.", "r²SCAN+rVV10": 1.42, "PBEsol": 1.4, "rev-vdW-DF2": 1.18}, {"member": "Al", "note": "Its own record lists doubts.", "r²SCAN+rVV10": 1.57, "PBEsol": 1.57, "rev-vdW-DF2": 1.37}, {"member": "Au", "note": "Its own record lists doubts.", "r²SCAN+rVV10": 1.47, "PBEsol": 1.45, "rev-vdW-DF2": 1.25}, {"member": "Co", "r²SCAN+rVV10": 2.28, "PBEsol": 2.35, "rev-vdW-DF2": 2.21}, {"member": "Cu", "note": "Its flat form's atoms differ in height by 1.2 Å, so that form isn't a level layer.", "r²SCAN+rVV10": 1.84, "PBEsol": 1.77, "rev-vdW-DF2": 1.58}, {"member": "Fe", "r²SCAN+rVV10": 2.27, "PBEsol": 2.37, "rev-vdW-DF2": 2.21}, {"member": "Ir", "note": "In PBEsol its lone adatom is another, from a wider search. Its own record lists doubts.", "r²SCAN+rVV10": 3.33, "PBEsol": 3.3, "rev-vdW-DF2": 3.14}, {"member": "Mg", "note": "Its own record lists doubts.", "r²SCAN+rVV10": 1.18, "PBEsol": 1.14, "rev-vdW-DF2": 0.96}, {"member": "Mo", "note": "In PBEsol and rev-vdW-DF2 its lone adatom is another, from a wider search. Its own record lists doubts.", "r²SCAN+rVV10": 3.02, "PBEsol": 2.9, "rev-vdW-DF2": 2.83}, {"member": "Nb", "note": "Its own record lists doubts.", "r²SCAN+rVV10": 2.49, "PBEsol": 2.43, "rev-vdW-DF2": 2.38}, {"member": "Ni", "note": "Its own record lists doubts.", "r²SCAN+rVV10": 2.14, "PBEsol": 2.18, "rev-vdW-DF2": 2.03}, {"member": "Pd", "note": "Its own record lists doubts.", "PBEsol": 1.84, "rev-vdW-DF2": 1.73}, {"member": "Pt", "note": "Its flat form's atoms differ in height by 0.9 Å, so that form isn't a level layer. Its own record lists doubts.", "r²SCAN+rVV10": 2.4, "PBEsol": 2.35, "rev-vdW-DF2": 2.21}, {"member": "Re", "note": "In PBEsol its lone adatom is another, from a wider search.", "r²SCAN+rVV10": 3.58, "PBEsol": 3.47, "rev-vdW-DF2": 3.35}, {"member": "Rh", "r²SCAN+rVV10": 2.53, "PBEsol": 2.65, "rev-vdW-DF2": 2.51}, {"member": "Ru", "note": "Its own record lists doubts.", "r²SCAN+rVV10": 3.04, "PBEsol": 3.14, "rev-vdW-DF2": 3.01}, {"member": "Ta", "note": "Its own record lists doubts.", "r²SCAN+rVV10": 3.05, "PBEsol": 2.9, "rev-vdW-DF2": 2.82}, {"member": "Ti", "note": "Its own record lists doubts.", "r²SCAN+rVV10": 1.89, "PBEsol": 1.84, "rev-vdW-DF2": 1.83}, {"member": "W", "note": "In PBEsol its lone adatom is another, from a wider search.", "r²SCAN+rVV10": 3.67, "PBEsol": 3.49, "rev-vdW-DF2": 3.38}, {"member": "Zn", "note": "Its own record lists doubts.", "r²SCAN+rVV10": 1.2, "PBEsol": 1.16, "rev-vdW-DF2": 0.84}]}]}